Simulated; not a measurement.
{"series": "Single impacts of Xe at 6.8 eV on bare Pt(111), aimed at point 12 of an evenly scattered sequence", "what_changes": "the angle from the normal", "about": "These values are gathered from the members' own records, and the series may have further members that aren't given here. A pair of members is compared in the methods that have both. The methods disagree on it if two put it in opposite orders, each by more than any stated margin, and it's otherwise too close to tell if one is within that margin. Signs are counted likewise. A percentage is null where the mean size is within the margin. Agreement between methods doesn't show that they're right.", "quantities": [{"quantity": "the share of its energy that the projectile takes away, in %", "methods_and_checks": ["Each value is from one trajectory of a neutral atom into a slab at rest, by Born–Oppenheimer dynamics in VASP in the functional that is named. In r²SCAN this method passed our check against measured scattering and trapping of noble gases on Pt and W, which doesn't test damage or sputtering. The periodic cells are small, which can change what leaves and the damage. Such cells were tested against much larger ones with Ar, on a learned potential. Where either cell lost an atom off its top, both lost as many in about 70%. The counts of broken bonds differed by 28% of their mean. Bonds are judged by distance."], "members": [{"member": "30°", "note": "In r²SCAN: The Xe is reflected, and keeps 2.77 eV (40.7% of its energy). Nothing else leaves within 393 fs. No bond is left broken or new.", "r²SCAN": 40.7}, {"member": "45°", "note": "In r²SCAN: The Xe is reflected, and keeps 4.11 eV (60.5% of its energy). Nothing else leaves within 429 fs. No bond is left broken or new.", "r²SCAN": 60.5}]}, {"quantity": "the projectile's greatest depth beneath the host's highest atom, in Å", "methods_and_checks": ["Each value is from one trajectory of a neutral atom into a slab at rest, by Born–Oppenheimer dynamics in VASP in the functional that is named. In r²SCAN this method passed our check against measured scattering and trapping of noble gases on Pt and W, which doesn't test damage or sputtering."], "members": [{"member": "30°", "r²SCAN": -1.89}, {"member": "45°", "r²SCAN": -1.99}]}, {"quantity": "the greatest kinetic energy of any of the slab's atoms, in eV", "methods_and_checks": ["Each value is from one trajectory of a neutral atom into a slab at rest, by Born–Oppenheimer dynamics in VASP in the functional that is named. In r²SCAN this method passed our check against measured scattering and trapping of noble gases on Pt and W, which doesn't test damage or sputtering."], "members": [{"member": "30°", "r²SCAN": 2.62}, {"member": "45°", "r²SCAN": 1.55}]}, {"quantity": "the potential energy at the step with the greatest force on the projectile, in eV", "methods_and_checks": ["Single points in VASP on structures from one r²SCAN trajectory for each member, counted from the slab at rest and the projectile far away. All the methods share those structures, and what an impact leaves is partly chance, so their agreement doesn't make a jump between members a trend. No such energy has been checked against a measurement."], "members": [{"member": "30°", "r²SCAN": 3.68, "r²SCAN+rVV10": 3.36, "PBEsol": 3.17, "RPBE": 4.5}, {"member": "45°", "r²SCAN": 2.63, "r²SCAN+rVV10": 2.32, "PBEsol": 2.17, "RPBE": 3.4}], "agreement": {"margin": 0.2, "all methods": {"on_each_member's_sign": {"agree": 2, "disagree": 0}, "on_each_pair's_order": {"agree": 1, "disagree": 0}}, "r²SCAN+rVV10 against r²SCAN": {"on_each_member's_sign": {"agree": 2, "disagree": 0}, "on_each_pair's_order": {"agree": 1, "disagree": 0}, "mean_difference": -0.315, "mean_absolute_difference_as_percent_of_the_mean_size": 10.0, "mean_absolute_difference_in_changes_between_members_as_percent_of_their_mean_size": 1.0}, "PBEsol against r²SCAN": {"on_each_member's_sign": {"agree": 2, "disagree": 0}, "on_each_pair's_order": {"agree": 1, "disagree": 0}, "mean_difference": -0.485, "mean_absolute_difference_as_percent_of_the_mean_size": 15.4, "mean_absolute_difference_in_changes_between_members_as_percent_of_their_mean_size": 4.8}, "RPBE against r²SCAN": {"on_each_member's_sign": {"agree": 2, "disagree": 0}, "on_each_pair's_order": {"agree": 1, "disagree": 0}, "mean_difference": 0.795, "mean_absolute_difference_as_percent_of_the_mean_size": 25.2, "mean_absolute_difference_in_changes_between_members_as_percent_of_their_mean_size": 4.8}}}]}